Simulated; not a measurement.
{"property": "binding of a point defect to a dislocation", "host": "Ir", "host_structure": "fcc", "dislocation": "1/2⟨110⟩ 60° dislocation", "burgers_vector": "1/2⟨110⟩, 2.71 Å long", "line": "⟨110⟩", "glide_plane": "{111}", "defect": "Re in place of Ir", "series": ["Substitutes for Ir, and its vacancy, at the 1/2⟨110⟩ 60° dislocation in Ir, by defect", "Re in place of Ir at the dislocations of Ir, by dislocation", "Substitutional Re at the 1/2⟨110⟩ 60° dislocation in fcc elements, by host"], "definition": "The defect's energy in the perfect crystal less that at its best place found at the core, each over the same cell without it, so that a positive value means attraction. The defect is defined by the atoms added and removed, and may take any shape.", "cell": "A periodic cell of 630 atoms, 8.1 Å long along the line, has two straight dislocations of opposite sign. Each lies 24 Å from the nearest other, and the cell was strained to cancel its mean normal stresses across the line, which leaves shear stresses of up to 2.5 GPa. Like dislocations repeat every 41 Å on a glide plane, which makes a split or spread core narrower than a lone one. One dislocation takes the defect.", "method": "Plane-wave PAW DFT in our DFT code, at 0 K, with no vibrations or spin–orbit coupling. Every run has a cutoff of 330 eV (the middle of its fade, and below the program's default for many elements), with our DFT code's larger frozen core for Ir, and Gaussian smearing of 0.25 eV. PBEsol relaxed the structures, at its own lattice. The values in r²SCAN and RPBE are single points on those, scaled to each one's own volume. Each supercell's energy follows our DFT code's search for lower electronic states, magnetic ones included. The reference is a perfect supercell of 243 atoms with the same length along the line. Forces are under 0.02 eV/Å, with the atoms over 11 Å across the line from the defect held, on a 1×1×2 k-mesh that is shifted by a quarter step. Half-shifted meshes of 2×2×8 and 3×3×8 in the two cells, run from the same moments with no new search, change PBEsol's binding by +0.01 eV, which is added to each method's value. They also decide between places within 0.08 eV.", "search": "At the core the learned potential PET-MAD made 42 relaxations, from unlike sites and from random leaps. DFT relaxed 6 structures: the lowest of those and some sites picked for their strain or bonding. The perfect crystal was searched likewise, with 1 in DFT.", "known_errors": "This kind of calculation narrowly missed its check against measurements. r²SCAN gave 9 of 13 bindings within a factor of 1.5 (median error 18%), while H in Al, N in Fe, O in Ta and Ag in Al were 36 to 70% too weak. Differences between like cases had 13 of 16 signs right, but a median error of 53%, where 50% was allowed. That covers only the hosts Al, Fe, Ni, Cu, Ag, Ta and W. In a test with embedded-atom potentials, this cell bound a vacancy 15% more strongly in Al and 26% more strongly in Cu than a cell over twice as wide. In 5 DFT repeats, a line at least half as long again changed the binding by 0.015 eV (3%) on average. In 11 random cases, a search twice as wide and from another seed changed none by over 0.03 eV (3%). On nine bindings in Al, Cu, Mo and W, eight of them in smaller cells, r²SCAN in VASP differed by 0.012 eV (2%) on average, and by at most 0.035 eV (9%). On 27 in Al, Nb and Ta it differed by 0.029 eV (4%) on average, and most for Fe, whose moments differed too: by 0.12 eV (14%) in Ta, and by 0.23 eV in Nb, where our DFT code found no binding. In 58 tests of r²SCAN, PBEsol and RPBE on small cells, these settings gave forces within 0.5% of those at 600 eV with the default cores.", "binding_energy_eV": {"PBEsol": 0.23, "r²SCAN": 0.28, "RPBE": 0.22}, "agreement": "All find attraction. They span 0.06 eV, or 25% of their mean size.", "by_place": {"about": "PBEsol's binding at each unlike place that it relaxed, on the relaxations' mesh, plus the finer meshes' change of the best place's binding. So the other rows can be 0.1 eV off.", "columns": ["x from the core's middle (Å)", "y", "the clean site's volume (% over the crystal's)", "nearest atoms", "binding (eV)"], "rows": [[1.6, 1.3, 4.3, "12 Ir at 2.60–2.79 Å", 0.23], [0.8, 3.5, 3.5, "12 Ir at 2.64–2.80 Å", 0.19], [-2.7, -3.2, -3.2, "12 Ir at 2.60–2.72 Å", 0.03], [0.3, -12.1, -0.2, "12 Ir at 2.68–2.70 Å", 0.02, "between the dislocations"], [-3.3, 1.3, 8.2, "12 Ir at 2.61–3.00 Å", 0.02], [-3.5, -1.0, -2.1, "11 Ir at 2.58–2.73 Å", -0.18]]}, "structures_in_PBEsol": {"about": "Of the main states. Atoms are given in Å from the guest, with z along the line, and at the core y normal to {111}. The crystal's nearest neighbours are 2.71 Å apart. A Löwdin charge depends on its basis, and suits only a comparison of the two places.", "clean_core": {"atoms_unlike_the_crystal's_by_common_neighbour_analysis_in_2.71_ang_of_line": {"hcp": 7, "other": 3}}, "at_the_core": {"ang_from_the_core's_middle": 2.1, "side": "away from the extra half-plane (stretched)", "clean_site's_Voronoi_volume_percent_over_the_crystal's": 4.3, "nearest_atoms": "12 Ir at 2.60–2.79 Å", "ang_off_its_site": 0.06, "host_atoms_that_moved_over_0.3_bonds": 0, "Lowdin_charge_e": 0.22, "moment_added_to_the_cell_muB": 0.0, "atoms": ["Re 0.00 0.00 0.00", "Ir -0.68 -2.21 1.20", "Ir -0.90 2.16 -1.21", "Ir 1.49 2.18 0.14", "Ir 0.01 0.03 -2.68", "Ir 0.00 0.00 2.69", "Ir 1.59 -2.19 -0.26", "Ir 2.41 0.07 -1.32", "Ir -0.67 -2.21 -1.52", "Ir -0.91 2.16 1.47", "Ir -2.43 -0.02 1.34", "Ir -2.44 -0.02 -1.36", "Ir 2.42 0.05 1.40", "Ir 1.59 -2.24 2.44", "Ir -2.91 -2.30 -0.13", "Ir 1.53 2.22 -2.56", "Ir 1.52 2.21 2.87", "Ir -3.39 2.14 0.10", "Ir 1.59 -2.22 -2.98"]}, "in_the_perfect_crystal": {"nearest_atoms": "12 Ir at 2.68–2.69 Å", "ang_off_its_site": 0.0, "host_atoms_that_moved_over_0.3_bonds": 0, "Lowdin_charge_e": 0.19, "moment_added_to_the_cell_muB": 0.0, "atoms": ["Re 0.00 0.00 0.00", "Ir 0.00 0.00 -2.68", "Ir 0.00 0.00 2.68", "Ir 1.55 2.20 0.00", "Ir -1.55 -2.20 0.00", "Ir -0.78 2.20 1.35", "Ir 0.78 -2.20 -1.34", "Ir 2.33 0.00 1.35", "Ir -2.33 0.00 1.35", "Ir 2.33 0.00 -1.35", "Ir -2.33 0.00 -1.35", "Ir 0.78 -2.20 1.35", "Ir -0.78 2.20 -1.35", "Ir -1.56 -2.21 -2.71", "Ir 1.56 2.21 2.71", "Ir 1.56 2.21 -2.71", "Ir 3.13 -2.21 0.00", "Ir -1.56 -2.21 2.71", "Ir -3.13 2.21 0.00"]}}, "run_times": ["PBEsol relaxation of the host alone in the dipole's cell, with a search for lower electronic states, in our DFT code (630 atoms): 256 s on one H200.", "a search of a defect's sites and shapes, with the learned potential PET-MAD, 2 runs (243 to 630 atoms): 129 to 259 s each on 16 vCPUs (AMD EPYC, Intel Xeon).", "PBEsol relaxation of the defect in the dipole's cell, with a search for lower electronic states, in our DFT code, 6 runs (630 atoms): 201 to 237 s each on one H100.", "PBEsol single point of the host alone in the dipole's cell, on a finer mesh, in our DFT code, 2 runs (630 atoms): 245 to 369 s each on one H200.", "PBEsol single point of the defect in the dipole's cell, on a finer mesh, in our DFT code, which lacked memory, which ended unfinished, 2 runs: 624 to 687 s each on 32 vCPUs (AMD EPYC).", "PBEsol single point of the defect in the dipole's cell, on a finer mesh, in our DFT code, 2 runs (630 atoms): 483 to 490 s each on one H100.", "r²SCAN single point of the defect in the dipole's cell, with a search for lower electronic states, in our DFT code (630 atoms): 295 s on one H100.", "r²SCAN single point of the host alone in the dipole's cell, with a search for lower electronic states, in our DFT code (630 atoms): 294 s on one H200.", "RPBE single point of the defect in the dipole's cell, with a search for lower electronic states, in our DFT code (630 atoms): 175 s on one H100.", "RPBE single point of the host alone in the dipole's cell, with a search for lower electronic states, in our DFT code (630 atoms): 198 s on one H200.", "PBEsol relaxation of the host alone in the perfect supercell, with a search for lower electronic states, in our DFT code (243 atoms): 751 s on 16 vCPUs (AMD EPYC).", "PBEsol relaxation of the defect in the perfect supercell, with a search for lower electronic states, in our DFT code (243 atoms): 1,315 s on 16 vCPUs (AMD EPYC).", "PBEsol single point of the host alone in the perfect supercell, on a finer mesh, in our DFT code (243 atoms): 41 s on one H200.", "PBEsol single point of the defect in the perfect supercell, on a finer mesh, in our DFT code (243 atoms): 42 s on one H200.", "r²SCAN single point of the defect in the perfect supercell, with a search for lower electronic states, in our DFT code (243 atoms): 1,875 s on 16 vCPUs (AMD EPYC).", "r²SCAN single point of the host alone in the perfect supercell, with a search for lower electronic states, in our DFT code (243 atoms): 1,219 s on 16 vCPUs (AMD EPYC).", "RPBE single point of the defect in the perfect supercell, with a search for lower electronic states, in our DFT code (243 atoms): 1,089 s on 16 vCPUs (AMD EPYC).", "RPBE single point of the host alone in the perfect supercell, with a search for lower electronic states, in our DFT code (243 atoms): 890 s on 16 vCPUs (AMD EPYC)."]}